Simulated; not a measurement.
{"series": "Slip in B2 IrAl", "what_changes": "the fault or slip", "about": "These values are gathered from the members' own records, and the series may have further members that aren't given here. A pair of members is compared in the methods that have both. The methods disagree on it if two put it in opposite orders, each by more than any stated margin, and it's otherwise too close to tell if one is within that margin. Signs are counted likewise. A percentage is null where the mean size is within the margin. Agreement between methods doesn't show that they're right.", "quantities": [{"quantity": "the highest energy on the straight path, in mJ/m²", "methods_and_checks": ["r²SCAN relaxed a member in the DFT code, with plane waves and PAW, and any other functional is a single point on that structure, scaled to its own volume but for HSE06 and TASK. The energy of slip hasn't been checked against measurements."], "members": [{"member": "slip by 1/2[1 -1 1] on (1 1 0)", "r2SCAN": 1445.0, "PBEsol": 1364.0, "RPBE": 1231.0, "LDA": 1401.0}, {"member": "slip by 1/2[1 1 -1] on (1 1 2)", "r2SCAN": 1685.0, "PBEsol": 1580.0, "RPBE": 1446.0, "LDA": 1624.0}, {"member": "slip by [0 0 1] on (1 0 0)", "r2SCAN": 1549.0, "PBEsol": 1532.0, "RPBE": 1285.0, "LDA": 1522.0}, {"member": "slip by [0 0 1] on (1 1 0)", "note": "The free path has a cusp or a jump between two of its points, so its true top may lie between them.", "r2SCAN": 1998.0, "PBEsol": 1861.0, "RPBE": 1620.0, "LDA": 1866.0}], "agreement": {"margin": 5.0, "all methods": {"on_each_member's_sign": {"agree": 4, "disagree": 0}, "on_each_pair's_order": {"agree": 6, "disagree": 0}}, "PBEsol against r2SCAN": {"on_each_member's_sign": {"agree": 4, "disagree": 0}, "on_each_pair's_order": {"agree": 6, "disagree": 0}, "mean_difference": -85.0, "mean_absolute_difference_as_percent_of_the_mean_size": 5.1, "mean_absolute_difference_in_changes_between_members_as_percent_of_their_mean_size": 21.4}, "RPBE against r2SCAN": {"on_each_member's_sign": {"agree": 4, "disagree": 0}, "on_each_pair's_order": {"agree": 6, "disagree": 0}, "mean_difference": -274.0, "mean_absolute_difference_as_percent_of_the_mean_size": 16.4, "mean_absolute_difference_in_changes_between_members_as_percent_of_their_mean_size": 28.8}, "LDA against r2SCAN": {"on_each_member's_sign": {"agree": 4, "disagree": 0}, "on_each_pair's_order": {"agree": 6, "disagree": 0}, "mean_difference": -66.0, "mean_absolute_difference_as_percent_of_the_mean_size": 4.0, "mean_absolute_difference_in_changes_between_members_as_percent_of_their_mean_size": 18.5}}}]}